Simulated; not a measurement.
{"material": "P-4m2 InGaSb₂(112) [zincblende (110)] on Ia-3 Gd₂O₃(110)", "family": "junctions of semiconductors and insulators", "design": {"substrate": "Gd2O3", "film": "InGaSb2", "fit": 1}, "method": "One abrupt interface between two stoichiometric slabs in vacuum, at 0 K, with the film strained to the substrate. Indices are on the axes of each space group's standard setting. Each crystal was relaxed beforehand in r²SCAN+rVV10 in VASP. The learned potential PET-MAD ranked its faces and endings, and with D3 chose the arrangement, and but for magnetic metals and some other magnets set the film's thinning and inner displacements and each slab's far face, which DFT holds as they are. r²SCAN+rVV10 in our DFT code (PAW, 480 eV, dipole correction) relaxed up to 6 Å on each side of the interface, and the same atoms of each slab alone, for up to three pairs of endings. The values are those of the pair with the highest work of separation less the cost of its two cuts, which is the potential's less what the bare slabs gain in DFT. Band edges are those of the unstrained bulk crystals in HSE06, plus any spin–orbit shift from r²SCAN in VASP, lined up by the atoms' potentials in each slab's middle, and followed to the interface along any field there.", "check_against_measurements": {"summary": "The valence offsets were compared with published measurements on 103 pairs, whatever face was measured, and the conduction offsets on 40, many of them derived from measured gaps. They were 0.91 and 0.93 eV off (root mean square). Half of the valence offsets were within 0.38 eV, but 19 missed by over 1 eV, and the worst by 3.9 eV. Sorted afterwards, those with a face that is said to be made neutral by a partly filled plane, or with a warning of a field, did no better than predicting no change, and those with a gap of over 6 eV were about 1.2 eV off. The work and the dipole are unchecked. About a fifth of the library was added after this comparison: most of its magnets, ordered alloys and semimetals, every crystal of over 24 atoms, and those with Pr, Nd or a noble gas.", "properties": {"valence offset": {"bar": "missed, with a mean error in a change of 0.92 eV, against a bar of 0.35 and 1.76 for predicting no change", "least_change_taken_as_resolved": "0.95 eV"}, "conduction offset": {"bar": "missed, with a mean error in a change of 0.70 eV, against a bar of 0.35 and 1.42 for predicting no change", "least_change_taken_as_resolved": "0.95 eV"}}}, "known_limit": "Where our DFT code holds a lanthanide's 4f shell in the core, it uses pslibrary's PAW files with an added f projector. That projector was set by agreement with VASP, so a repeat in VASP isn't wholly independent.", "warnings": ["The 4f electrons of Gd are held in the core, as for a trivalent atom, by pslibrary's PAW files with an added f projector that was set by agreement with VASP.", "Only those faces of Gd₂O₃ that have small cells were tried, so it may have one of lower energy.", "InGaSb₂ is a small ordered cell, which stands for a crystal whose mixed atoms are usually disordered. Its gap and band edges may differ from a random one's by a few tenths of an eV.", "Nothing tests how far the two crystals would react in time, or whether this interface could be grown. Other faces, endings or oxygen contents can give very different values."], "caution": "Some of these results are doubtful; see the notes after them.", "substrate": {"formula": "Gd2O3", "space_group": "Ia-3", "lattice_lengths_A": [10.717, 10.717, 10.717], "face": "(110)", "cells_in_the_ending": 1, "outer_planes_before_relaxing": "Gd₃O₃, GdO₃ at 0.4 Å, GdO₃ at 1.9 Å, Gd₃O₂ at 2.2 Å", "on_the_relaxed_bare_face": "each element's outermost atom lies at a depth of 0.0 Å for O and 0.0 Å for Gd", "hse06_gap_eV": 5.39, "r2scan_rvv10_gap_without_spin_orbit_coupling_eV": 4.34, "spin_orbit_coupling_included": true, "bare_ionisation_energy_eV": 5.69, "bare_electron_affinity_eV": 0.29}, "film": {"formula": "InGaSb2", "space_group": "P-4m2", "lattice_lengths_A": [4.445, 4.445, 6.388], "face": "(112)", "cells_in_the_ending": 1, "outer_planes_before_relaxing": "InGaSb₂, InGaSb₂ at 2.3 Å", "on_the_relaxed_bare_face": "each element's outermost atom lies at a depth of 0.0 Å for Sb, 0.9 Å for In and 1.0 Å for Ga", "note": "The lattice lengths are the unstrained crystal's, and the bare levels the strained film's.", "hse06_gap_eV": 0.11, "r2scan_rvv10_gap_without_spin_orbit_coupling_eV": 0.06, "spin_orbit_coupling_included": true, "bare_ionisation_energy_eV": 4.43, "bare_electron_affinity_eV": 4.32}, "fit": "3 cells of InGaSb₂(112) on 2 of Gd₂O₃(110), with [20-1] along [001], in 162.4 Å² and 320 atoms; the film is strained by −1.6% and −2.4% in the plane and +1.4% along its normal", "values": {"valence_offset_eV": 2.44, "conduction_offset_eV": -2.84, "work_of_separation_J_per_m2": 0.55, "shortest_distance_across_A": 2.12, "interface_dipole_eV": 1.18, "alignment": "straddling (type I), with the lower conduction edge in InGaSb₂ and the higher valence edge in InGaSb₂"}, "standard_errors": {"valence_offset_eV": 0.17, "conduction_offset_eV": 0.17, "interface_dipole_eV": 0.06, "shortest_distance_across_A": 0.12}, "definitions": {"valence_offset_eV": "The film's valence edge less the substrate's.", "conduction_offset_eV": "The film's conduction edge less the substrate's.", "work_of_separation_J_per_m2": "The energy to part the interface into two relaxed slabs, with the film still strained.", "shortest_distance_across_A": "The shortest distance between an atom of the substrate and one of the film.", "interface_dipole_eV": "How far joining raises the film's levels against the substrate's, from where a common vacuum level puts them.", "standard_errors": "Rough allowances for tied endings, a field in a slab, charge in r²SCAN's bands or a semimetal's gap on the k-mesh. They aren't statistical, and leave out the method's own error."}, "search": ["the learned potential PET-MAD, with D3's dispersion, relaxed 64 placings of 2 pairs of endings, and has a work of separation of 0.58 J/m² for this one", "Gd₂O₃ ends, before relaxing and in one cell of its face, in Gd₃O₃, GdO₃ at 0.4 Å, GdO₃ at 1.9 Å, Gd₃O₂ at 2.2 Å", "InGaSb₂ ends, before relaxing and in one cell of its face, in InGaSb₂, InGaSb₂ at 2.3 Å", "InGaSb₂'s indices are on its ordered cell's axes, and its (112) is the (110) face of its parent zincblende", "the potential has no spin, and was given Y in place of Gd"], "other_endings": ["in the same DFT with Gd₂O₃ ending in GdO₃, Gd₃O₂ at 0.4 Å, O at 0.6 Å, Gd₃O₃ at 2.1 Å, which ranks 0.01 J/m² behind: valence offset +2.77 eV, conduction offset −2.51 eV, dipole +1.30 eV and work of separation 0.54 J/m², with a bare ionisation energy of 5.90 eV for Gd₂O₃ and Ga–O nearest across (its joined cell's furthest atom, of Ga, moved 0.85 Å; less sure, for an unsettled relaxation)", "another pair of endings ties with the first, in this ranking or in the potential's alone, so its values could have come first"], "bonding": "shortest distance across 2.12 Å (In–O, the film's atom first); contacts within 1.17 times their covalent radii and 0.7 Å of both atoms' shortest: In–O 1.2 per nm² at 2.12–2.13 Å, Sb–Gd 5.5 per nm² at 3.18–3.85 Å, Ga–Gd 0.6 per nm² at 3.39 Å, In–Gd 0.6 per nm² at 3.80 Å", "structure": {"cell_A": [[6.187, 8.75, 0.0], [-12.375, 8.75, 0.0], [0.0, 0.0, 53.76]], "symbols": "O Gd O O Gd Gd O O Gd O Gd O O O Gd Gd O O O Gd O Gd O O Gd Gd O O Gd O Gd O O O Gd Gd O O O Gd O Gd O O Gd Gd O O Gd O Gd O O O Gd Gd O O O Gd O Gd O O Gd Gd O O Gd O Gd O O O Gd Gd O O O Gd O Gd O O Gd Gd O O Gd O Gd O O O Gd Gd O O O Gd O Gd O O Gd Gd O O Gd O Gd O O O Gd Gd O O O Gd O Gd O O Gd Gd O O Gd O Gd O O O Gd Gd O O O Gd O Gd O O Gd Gd O O Gd O Gd O O O Gd Gd O O O Gd O Gd O O Gd Gd O O Gd O Gd O O O Gd Gd O O O Gd O Gd O O Gd Gd O O Gd O Gd O O O Gd Gd O O O Gd Sb In Ga Sb Sb In Ga Sb Sb In Ga Sb Sb In Ga Sb Sb In Ga Sb Sb In Ga Sb Sb In Ga Sb Sb In Ga Sb Sb In Ga Sb Sb In Ga Sb Sb In Ga Sb Sb In Ga Sb Sb In Ga Sb Sb In Ga Sb Sb In Ga Sb Sb In Ga Sb Sb In Ga Sb Sb In Ga Sb Sb In Ga Sb Sb In Ga Sb Sb In Ga Sb Sb In Ga Sb Sb In Ga Sb Sb In Ga Sb Sb In Ga Sb Sb In Ga Sb Sb In Ga Sb Sb In Ga Sb Sb In Ga Sb Sb In Ga Sb", "substrate_atoms": 200, "positions_from_the_learned_potential_A": [[0.88, 4.3, 6.55], [-8.03, 8.96, 6.75], [-8.52, 11.08, 6.62], [-5.66, 14.73, 6.78], [1.56, 2.26, 6.93], [4.66, 6.6, 6.94], [2.48, 7.08, 6.83], [-3.74, 10.77, 7.12], [-1.24, 4.23, 7.09], [-10.09, 8.77, 7.15], [1.75, 5.41, 8.25], [5.31, 7.93, 8.46], [-7.05, 9.6, 8.54], [-8.29, 14.04, 8.52], [-7.91, 11.79, 8.63], [-1.75, 7.35, 8.54], [-5.69, 12.17, 8.76], [2.13, 3.16, 8.83], [-0.47, 5.47, 8.77], [-4.81, 10.03, 8.86], [-0.74, 8.64, 10.17], [4.43, 6.73, 10.3], [2.1, 6.54, 10.25], [-0.47, 2.34, 10.43], [-1.54, 4.38, 10.51], [-7.74, 8.75, 10.52], [-5.71, 15.17, 10.57], [-8.28, 10.97, 10.75], [-10.62, 10.79, 10.74], [-5.44, 8.83, 10.83], [-1.35, 7.52, 12.11], [-5.7, 12.02, 12.18], [-8.27, 14.39, 12.19], [-0.49, 5.32, 12.28], [1.74, 5.74, 12.35], [-4.45, 10.12, 12.35], [2.08, 3.5, 12.42], [0.86, 7.94, 12.5], [-11.52, 9.57, 12.51], [-7.93, 12.17, 12.59], [3.95, 8.74, 13.92], [-4.83, 13.26, 14.0], [-2.35, 6.8, 14.02], [-8.54, 10.62, 14.15], [-7.73, 15.31, 14.24], [1.55, 2.19, 14.24], [-0.74, 2.5, 14.34], [2.35, 6.32, 14.47], [1.74, 8.61, 14.48], [-7.04, 13.13, 14.56], [-4.45, 9.71, 15.9], [2.24, 3.55, 15.97], [-0.86, 5.19, 15.98], [-11.36, 9.63, 16.07], [-1.74, 7.38, 16.14], [-7.93, 11.76, 16.14], [0.49, 7.81, 16.21], [5.18, 7.49, 16.29], [-6.68, 9.86, 16.3], [1.35, 5.61, 16.37], [-6.93, 13.05, 17.71], [1.35, 2.32, 17.79], [-4.1, 10.89, 17.81], [2.6, 6.7, 17.94], [-7.73, 8.75, 18.03], [-1.55, 4.38, 18.03], [-8.79, 10.8, 18.13], [-2.08, 6.61, 18.26], [-7.54, 15.18, 18.27], [0.74, 4.45, 18.35], [-7.56, 11.9, 19.65], [0.47, 7.64, 19.7], [-11.35, 10.01, 19.77], [-6.68, 9.71, 19.79], [-4.46, 10.1, 19.86], [1.76, 5.74, 19.88], [5.22, 7.88, 19.94], [-5.34, 12.32, 20.04], [-8.41, 13.95, 20.02], [-1.75, 7.81, 20.08], [0.99, 4.31, 21.48], [-7.94, 8.87, 21.51], [-8.63, 11.15, 21.5], [-5.35, 14.99, 21.76], [1.52, 2.16, 21.81], [4.61, 6.56, 21.81], [2.37, 6.89, 21.8], [-3.81, 10.72, 21.94], [-1.35, 4.27, 22.09], [-10.16, 8.74, 22.18], [1.78, 5.31, 23.32], [5.41, 8.07, 23.23], [-6.87, 9.64, 23.2], [-8.36, 13.81, 23.26], [-7.84, 11.75, 23.48], [-1.77, 7.36, 23.44], [-5.7, 12.15, 23.5], [1.98, 3.06, 23.99], [-0.34, 5.75, 23.55], [-4.88, 9.99, 23.69], [-2.22, 13.05, 6.55], [1.25, 8.96, 6.75], [0.76, 11.08, 6.62], [-2.57, 5.98, 6.78], [-1.53, 11.01, 6.93], [-4.62, 6.6, 6.94], [-6.8, 7.08, 6.83], [-0.64, 2.02, 7.12], [-4.33, 12.98, 7.09], [-0.81, 8.77, 7.15], [-7.53, 5.41, 8.25], [-3.97, 7.93, 8.46], [2.23, 9.6, 8.54], [-5.19, 5.29, 8.52], [1.38, 11.79, 8.63], [-4.84, 16.1, 8.54], [-2.6, 3.42, 8.76], [-0.96, 11.91, 8.83], [-3.56, 14.22, 8.77], [-1.72, 1.28, 8.86], [-10.02, 8.64, 10.17], [-4.85, 6.73, 10.3], [-7.18, 6.54, 10.25], [-3.56, 11.09, 10.43], [-4.63, 13.13, 10.51], [1.54, 8.75, 10.52], [-2.62, 6.42, 10.57], [1.0, 10.97, 10.75], [-1.34, 10.79, 10.74], [3.84, 8.83, 10.83], [-10.63, 7.52, 12.11], [-2.6, 3.27, 12.18], [-5.18, 5.64, 12.19], [-3.58, 14.07, 12.28], [-7.54, 5.74, 12.35], [-1.35, 1.37, 12.35], [-1.01, 12.25, 12.42], [-8.43, 7.94, 12.5], [-2.24, 9.57, 12.51], [-4.83, 3.42, 12.59], [-5.33, 8.74, 13.92], [-1.74, 4.51, 14.0], [-5.45, 15.55, 14.02], [0.74, 10.62, 14.15], [-4.64, 6.56, 14.24], [-1.55, 10.94, 14.24], [-3.83, 11.25, 14.34], [-6.93, 6.32, 14.47], [-7.54, 8.61, 14.48], [-3.95, 4.38, 14.56], [-1.35, 0.96, 15.9], [-0.86, 12.3, 15.97], [-3.95, 13.94, 15.98], [-2.08, 9.63, 16.07], [-4.83, 16.13, 16.14], [1.35, 11.76, 16.14], [-8.79, 7.81, 16.21], [-4.1, 7.49, 16.29], [2.6, 9.86, 16.3], [-7.93, 5.61, 16.37], [-3.83, 4.3, 17.71], [-1.74, 11.07, 17.79], [-1.01, 2.14, 17.81], [-6.68, 6.7, 17.94], [1.55, 8.75, 18.03], [-4.64, 13.13, 18.03], [0.49, 10.8, 18.13], [-5.18, 15.36, 18.26], [-4.45, 6.43, 18.27], [-2.35, 13.2, 18.35], [-4.42, 3.17, 19.66], [-8.83, 7.66, 19.7], [-2.1, 10.0, 19.7], [2.63, 9.69, 19.79], [-1.36, 1.38, 19.89], [-7.52, 5.76, 19.87], [-4.1, 7.9, 19.91], [-2.2, 3.58, 20.06], [-5.33, 5.22, 20.0], [-4.86, 16.55, 20.11], [-2.26, 13.16, 21.48], [1.34, 8.87, 21.5], [0.71, 11.12, 21.44], [-2.38, 6.28, 21.65], [-1.53, 10.93, 21.77], [-4.67, 6.64, 21.8], [-6.95, 6.89, 21.78], [-0.72, 1.99, 21.97], [-4.47, 12.93, 21.94], [-0.88, 8.76, 22.09], [-1.22, 13.98, 23.27], [-3.87, 8.06, 23.4], [2.27, 9.62, 23.33], [-5.22, 5.09, 23.14], [1.34, 11.76, 23.5], [-4.9, 16.15, 23.54], [-2.6, 3.3, 23.57], [-0.94, 11.82, 23.64], [-3.2, 14.75, 24.26], [4.31, 9.96, 23.64], [-3.29, 15.41, 47.21], [2.62, 5.68, 46.33], [-5.69, 15.86, 46.27], [-7.14, 13.82, 47.03], [-0.2, 0.26, 44.61], [-2.74, 14.23, 44.67], [-6.85, 12.69, 44.62], [2.0, 7.59, 44.43], [-7.39, 14.07, 42.38], [-5.79, 16.33, 42.29], [2.47, 6.1, 42.29], [-9.32, 6.83, 42.2], [1.93, 7.52, 40.11], [-6.79, 12.7, 40.02], [-2.66, 14.13, 40.02], [-0.0, 0.27, 39.93], [-9.38, 6.8, 37.84], [2.52, 6.15, 37.75], [-5.72, 16.33, 37.75], [-7.19, 14.14, 37.66], [-0.07, 0.25, 35.56], [-2.6, 14.18, 35.48], [-6.71, 12.7, 35.48], [2.13, 7.59, 35.39], [-7.25, 14.12, 33.29], [-5.66, 16.38, 33.21], [2.6, 6.14, 33.21], [-9.18, 6.87, 33.12], [2.08, 7.48, 30.96], [-6.72, 12.8, 30.9], [-2.55, 14.19, 30.91], [0.1, 0.38, 30.88], [-9.31, 6.77, 28.66], [2.53, 6.26, 28.42], [-5.56, 16.48, 28.71], [-7.12, 14.32, 28.57], [-12.24, 8.86, 26.34], [-10.59, 11.2, 26.01], [-6.4, 12.32, 27.04], [2.16, 7.67, 25.9], [0.83, 3.74, 47.21], [0.56, 11.51, 46.33], [-1.56, 4.19, 46.27], [-3.02, 2.16, 47.03], [-2.26, 6.09, 44.61], [1.39, 2.56, 44.67], [3.46, 9.78, 44.62], [-6.25, 4.67, 44.43], [-3.26, 2.4, 42.38], [-1.67, 4.67, 42.29], [0.4, 11.93, 42.29], [1.0, 3.91, 42.2], [-6.32, 4.6, 40.11], [3.52, 9.78, 40.02], [1.47, 2.46, 40.02], [-2.06, 6.11, 39.93], [0.93, 3.89, 37.84], [0.46, 11.98, 37.75], [-1.59, 4.66, 37.75], [-3.06, 2.47, 37.66], [-2.13, 6.09, 35.56], [1.53, 2.51, 35.48], [3.6, 9.78, 35.48], [-6.12, 4.67, 35.39], [-3.13, 2.45, 33.29], [-1.53, 4.71, 33.21], [0.54, 11.98, 33.21], [1.13, 3.96, 33.12], [-6.22, 4.64, 31.04], [3.59, 9.79, 30.96], [1.58, 2.57, 30.85], [-1.91, 6.1, 30.82], [1.11, 3.85, 28.51], [0.47, 12.09, 28.61], [-1.38, 4.66, 28.6], [-3.01, 2.54, 28.63], [-2.08, 5.79, 26.29], [-0.4, 7.9, 26.99], [3.81, 9.39, 26.96], [-6.05, 4.73, 26.24], [-1.23, 9.58, 47.21], [-7.69, 8.6, 46.33], [-3.62, 10.03, 46.27], [-5.08, 7.99, 47.03], [-4.32, 11.92, 44.61], [-0.67, 8.39, 44.67], [-4.79, 6.86, 44.62], [-8.32, 10.51, 44.43], [-5.33, 8.24, 42.38], [-3.73, 10.5, 42.29], [-7.84, 9.01, 42.29], [-1.07, 9.74, 42.2], [-8.39, 10.44, 40.11], [-4.73, 6.87, 40.02], [-0.59, 8.3, 40.02], [-4.13, 11.94, 39.93], [-1.13, 9.72, 37.84], [-7.79, 9.07, 37.75], [-3.65, 10.5, 37.75], [-5.12, 8.31, 37.66], [-4.19, 11.92, 35.56], [-0.54, 8.35, 35.48], [-4.65, 6.86, 35.48], [-8.19, 10.51, 35.39], [-5.19, 8.28, 33.29], [-3.6, 10.55, 33.21], [-7.71, 9.06, 33.21], [-0.93, 9.79, 33.12], [-8.29, 10.51, 31.06], [-4.57, 6.86, 30.99], [-0.42, 8.27, 31.03], [-4.04, 12.03, 30.89], [-1.01, 9.75, 28.92], [-7.76, 9.06, 28.76], [-3.49, 10.59, 28.74], [-5.04, 8.45, 28.76], [-3.99, 11.61, 26.4], [-2.71, 14.09, 26.22], [-4.44, 6.57, 27.08], [-7.93, 10.36, 26.32]], "relaxed_positions_A": [[0.88, 4.3, 6.55], [-8.03, 8.96, 6.75], [-8.52, 11.08, 6.62], [-5.66, 14.73, 6.78], [1.56, 2.26, 6.93], [4.66, 6.6, 6.94], [2.48, 7.08, 6.83], [-3.74, 10.77, 7.12], [-1.24, 4.23, 7.09], [-10.09, 8.77, 7.15], [1.75, 5.41, 8.25], [5.31, 7.93, 8.46], [-7.05, 9.6, 8.54], [-8.29, 14.04, 8.52], [-7.91, 11.79, 8.63], [-1.75, 7.35, 8.54], [-5.69, 12.17, 8.76], [2.13, 3.16, 8.83], [-0.47, 5.47, 8.77], [-4.81, 10.03, 8.86], [-0.74, 8.64, 10.17], [4.43, 6.73, 10.3], [2.1, 6.54, 10.25], [-0.47, 2.34, 10.43], [-1.54, 4.38, 10.51], [-7.74, 8.75, 10.52], [-5.71, 15.17, 10.57], [-8.28, 10.97, 10.75], [-10.62, 10.79, 10.74], [-5.44, 8.83, 10.83], [-1.35, 7.52, 12.11], [-5.7, 12.02, 12.18], [-8.27, 14.39, 12.19], [-0.49, 5.32, 12.28], [1.74, 5.74, 12.35], [-4.45, 10.12, 12.35], [2.08, 3.5, 12.42], [0.86, 7.94, 12.5], [-11.52, 9.57, 12.51], [-7.93, 12.17, 12.59], [3.95, 8.74, 13.92], [-4.83, 13.26, 14.0], [-2.35, 6.8, 14.02], [-8.54, 10.62, 14.15], [-7.73, 15.31, 14.24], [1.55, 2.19, 14.24], [-0.74, 2.5, 14.34], [2.35, 6.32, 14.47], [1.74, 8.61, 14.48], [-7.04, 13.13, 14.56], [-4.45, 9.71, 15.9], [2.24, 3.55, 15.97], [-0.86, 5.19, 15.98], [-11.36, 9.63, 16.07], [-1.74, 7.38, 16.14], [-7.93, 11.76, 16.14], [0.49, 7.81, 16.21], [5.18, 7.49, 16.29], [-6.68, 9.86, 16.3], [1.35, 5.61, 16.37], [-6.93, 13.05, 17.71], [1.35, 2.32, 17.79], [-4.1, 10.89, 17.81], [2.6, 6.7, 17.94], [-7.73, 8.75, 18.03], [-1.55, 4.38, 18.03], [-8.79, 10.8, 18.13], [-2.08, 6.61, 18.26], [-7.54, 15.18, 18.27], [0.74, 4.45, 18.35], [-7.57, 11.9, 19.68], [0.48, 7.63, 19.75], [-11.34, 10.02, 19.82], [-6.69, 9.71, 19.83], [-4.46, 10.1, 19.9], [1.76, 5.73, 19.92], [5.21, 7.87, 19.98], [-5.34, 12.32, 20.09], [-8.42, 13.96, 20.06], [-1.75, 7.81, 20.12], [0.96, 4.32, 21.58], [-7.94, 8.88, 21.55], [-8.62, 11.17, 21.57], [-5.35, 15.0, 21.84], [1.51, 2.15, 21.89], [4.61, 6.56, 21.88], [2.36, 6.87, 21.88], [-3.84, 10.69, 22.02], [-1.36, 4.27, 22.17], [-10.14, 8.73, 22.26], [1.77, 5.32, 23.42], [5.42, 8.07, 23.31], [-6.87, 9.63, 23.28], [-8.35, 13.82, 23.37], [-7.86, 11.73, 23.59], [-1.76, 7.4, 23.55], [-5.69, 12.16, 23.67], [1.99, 3.04, 24.1], [-0.37, 5.73, 23.68], [-4.88, 9.98, 23.84], [-2.22, 13.05, 6.55], [1.25, 8.96, 6.75], [0.76, 11.08, 6.62], [-2.57, 5.98, 6.78], [-1.53, 11.01, 6.93], [-4.62, 6.6, 6.94], [-6.8, 7.08, 6.83], [-0.64, 2.02, 7.12], [-4.33, 12.98, 7.09], [-0.81, 8.77, 7.15], [-7.53, 5.41, 8.25], [-3.97, 7.93, 8.46], [2.23, 9.6, 8.54], [-5.19, 5.29, 8.52], [1.38, 11.79, 8.63], [-4.84, 16.1, 8.54], [-2.6, 3.42, 8.76], [-0.96, 11.91, 8.83], [-3.56, 14.22, 8.77], [-1.72, 1.28, 8.86], [-10.02, 8.64, 10.17], [-4.85, 6.73, 10.3], [-7.18, 6.54, 10.25], [-3.56, 11.09, 10.43], [-4.63, 13.13, 10.51], [1.54, 8.75, 10.52], [-2.62, 6.42, 10.57], [1.0, 10.97, 10.75], [-1.34, 10.79, 10.74], [3.84, 8.83, 10.83], [-10.63, 7.52, 12.11], [-2.6, 3.27, 12.18], [-5.18, 5.64, 12.19], [-3.58, 14.07, 12.28], [-7.54, 5.74, 12.35], [-1.35, 1.37, 12.35], [-1.01, 12.25, 12.42], [-8.43, 7.94, 12.5], [-2.24, 9.57, 12.51], [-4.83, 3.42, 12.59], [-5.33, 8.74, 13.92], [-1.74, 4.51, 14.0], [-5.45, 15.55, 14.02], [0.74, 10.62, 14.15], [-4.64, 6.56, 14.24], [-1.55, 10.94, 14.24], [-3.83, 11.25, 14.34], [-6.93, 6.32, 14.47], [-7.54, 8.61, 14.48], [-3.95, 4.38, 14.56], [-1.35, 0.96, 15.9], [-0.86, 12.3, 15.97], [-3.95, 13.94, 15.98], [-2.08, 9.63, 16.07], [-4.83, 16.13, 16.14], [1.35, 11.76, 16.14], [-8.79, 7.81, 16.21], [-4.1, 7.49, 16.29], [2.6, 9.86, 16.3], [-7.93, 5.61, 16.37], [-3.83, 4.3, 17.71], [-1.74, 11.07, 17.79], [-1.01, 2.14, 17.81], [-6.68, 6.7, 17.94], [1.55, 8.75, 18.03], [-4.64, 13.13, 18.03], [0.49, 10.8, 18.13], [-5.18, 15.36, 18.26], [-4.45, 6.43, 18.27], [-2.35, 13.2, 18.35], [-4.43, 3.17, 19.7], [-8.83, 7.64, 19.73], [-2.09, 10.01, 19.75], [2.62, 9.69, 19.84], [-1.36, 1.38, 19.93], [-7.53, 5.75, 19.9], [-4.1, 7.89, 19.95], [-2.21, 3.6, 20.1], [-5.34, 5.22, 20.06], [-4.86, 16.54, 20.17], [-2.28, 13.16, 21.56], [1.36, 8.88, 21.57], [0.73, 11.14, 21.54], [-2.37, 6.31, 21.74], [-1.54, 10.94, 21.83], [-4.68, 6.65, 21.87], [-6.96, 6.88, 21.85], [-0.76, 1.99, 22.05], [-4.5, 12.92, 22.02], [-0.86, 8.77, 22.16], [-1.26, 14.01, 23.37], [-3.89, 8.02, 23.54], [2.28, 9.58, 23.46], [-5.24, 5.08, 23.23], [1.32, 11.74, 23.65], [-4.89, 16.15, 23.66], [-2.61, 3.32, 23.7], [-0.99, 11.82, 23.77], [-3.19, 14.77, 24.45], [4.34, 9.97, 23.8], [-3.26, 15.44, 47.33], [2.65, 5.7, 46.45], [-5.65, 15.88, 46.4], [-7.11, 13.85, 47.15], [-0.16, 0.28, 44.73], [-2.71, 14.25, 44.79], [-6.82, 12.72, 44.74], [2.03, 7.61, 44.55], [-7.36, 14.1, 42.5], [-5.76, 16.36, 42.41], [2.5, 6.12, 42.41], [-9.28, 6.85, 42.33], [1.96, 7.54, 40.23], [-6.76, 12.72, 40.14], [-2.62, 14.15, 40.14], [0.03, 0.3, 40.06], [-9.35, 6.83, 37.96], [2.56, 6.17, 37.87], [-5.68, 16.35, 37.87], [-7.16, 14.17, 37.78], [-0.04, 0.28, 35.69], [-2.57, 14.21, 35.6], [-6.68, 12.72, 35.6], [2.16, 7.61, 35.51], [-7.22, 14.14, 33.42], [-5.63, 16.4, 33.33], [2.63, 6.17, 33.33], [-9.15, 6.9, 33.24], [2.1, 7.48, 31.07], [-6.71, 12.82, 31.0], [-2.52, 14.2, 31.04], [0.13, 0.41, 31.0], [-9.28, 6.78, 28.78], [2.56, 6.25, 28.53], [-5.54, 16.49, 28.84], [-7.09, 14.32, 28.65], [-12.23, 8.83, 26.45], [-10.58, 11.15, 26.12], [-6.35, 12.31, 27.1], [2.19, 7.68, 26.04], [0.86, 3.77, 47.33], [0.59, 11.54, 46.45], [-1.53, 4.22, 46.4], [-2.98, 2.18, 47.15], [-2.23, 6.11, 44.73], [1.42, 2.58, 44.79], [3.5, 9.8, 44.74], [-6.22, 4.7, 44.55], [-3.23, 2.43, 42.5], [-1.64, 4.69, 42.41], [0.44, 11.96, 42.41], [1.03, 3.93, 42.33], [-6.29, 4.63, 40.23], [3.55, 9.81, 40.14], [1.5, 2.49, 40.14], [-2.03, 6.13, 40.06], [0.96, 3.91, 37.96], [0.49, 12.01, 37.87], [-1.56, 4.69, 37.87], [-3.03, 2.5, 37.78], [-2.1, 6.11, 35.69], [1.56, 2.54, 35.6], [3.63, 9.8, 35.6], [-6.09, 4.7, 35.51], [-3.1, 2.48, 33.42], [-1.5, 4.74, 33.33], [0.57, 12.0, 33.33], [1.16, 3.98, 33.24], [-6.2, 4.64, 31.16], [3.62, 9.8, 31.09], [1.61, 2.6, 30.97], [-1.89, 6.14, 30.96], [1.13, 3.85, 28.6], [0.49, 12.09, 28.74], [-1.36, 4.69, 28.77], [-2.98, 2.58, 28.77], [-2.04, 5.73, 26.41], [-0.39, 7.9, 27.06], [3.83, 9.43, 27.11], [-6.02, 4.72, 26.36], [-1.2, 9.6, 47.33], [-7.66, 8.62, 46.45], [-3.59, 10.05, 46.4], [-5.05, 8.01, 47.15], [-4.29, 11.95, 44.73], [-0.64, 8.42, 44.79], [-4.75, 6.89, 44.74], [-8.28, 10.53, 44.55], [-5.29, 8.26, 42.5], [-3.7, 10.52, 42.41], [-7.81, 9.04, 42.41], [-1.03, 9.77, 42.33], [-8.35, 10.46, 40.23], [-4.7, 6.89, 40.14], [-0.56, 8.32, 40.14], [-4.1, 11.97, 40.06], [-1.1, 9.74, 37.96], [-7.76, 9.09, 37.87], [-3.62, 10.52, 37.87], [-5.09, 8.33, 37.78], [-4.16, 11.94, 35.69], [-0.5, 8.37, 35.6], [-4.62, 6.89, 35.6], [-8.15, 10.53, 35.51], [-5.16, 8.31, 33.42], [-3.56, 10.57, 33.33], [-7.68, 9.09, 33.33], [-0.9, 9.81, 33.24], [-8.27, 10.52, 31.17], [-4.57, 6.88, 31.1], [-0.39, 8.3, 31.14], [-4.03, 12.05, 31.02], [-0.99, 9.75, 29.01], [-7.72, 9.06, 28.89], [-3.48, 10.59, 28.9], [-5.01, 8.45, 28.85], [-3.92, 11.59, 26.53], [-2.67, 14.08, 26.38], [-4.39, 6.54, 27.2], [-7.9, 10.32, 26.44]], "largest_force_eV_per_A": 0.037}, "notes_on_the_results": {"warnings": ["r²SCAN inverts InGaSb₂'s bands, at least with spin–orbit coupling, so its shifts are those of its p and s levels at Γ, which were told apart once beforehand. Its edges are less sure for that."]}, "run_times": ["structure search with the learned potential PET-MAD and D3 (320 atoms): 895 s on 16 vCPUs (Intel Xeon).", "r²SCAN+rVV10 potentials and edges of a bulk crystal in our DFT code (40 atoms): 15 s on 16 vCPUs (AMD EPYC).", "HSE06 band edges of a bulk crystal in our DFT code (40 atoms): 206 s on 60 vCPUs (AMD EPYC).", "r²SCAN+rVV10 potentials and edges of a bulk crystal in our DFT code (4 atoms): 4 s on 16 vCPUs (AMD EPYC).", "HSE06 band edges of a bulk crystal in our DFT code (4 atoms): 6 s on 16 vCPUs (AMD EPYC).", "r²SCAN+rVV10 relaxation of a slab in our DFT code, 4 runs (320 atoms): 9,454 to 10,914 s each on 60 vCPUs (Intel Xeon).", "r²SCAN+rVV10 single point of a slab in our DFT code, 2 runs (320 atoms): 2,868 to 3,546 s each on 60 vCPUs (Intel Xeon).", "r²SCAN+rVV10 relaxation of a slab in our DFT code, 2 runs (200 atoms): 1,882 to 2,645 s each on 16 vCPUs (AMD EPYC, Intel Xeon).", "r²SCAN+rVV10 single point of a slab in our DFT code, 2 runs (200 atoms): 426 to 486 s each on 16 vCPUs (AMD EPYC).", "r²SCAN+rVV10 relaxation of a slab in our DFT code (120 atoms): 193 s on 16 vCPUs (AMD EPYC).", "r²SCAN+rVV10 single point of a slab in our DFT code (120 atoms): 130 s on 16 vCPUs (Intel Xeon)."]}